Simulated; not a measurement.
{"series": "Adsorption of water and the alcohols, ROH, on Ge(100)-(2×1), with one Cl on each dimer atom", "what_changes": "the group R", "about": "These values are gathered from the members' own records, and the series may have further members that aren't given here. A pair of members is compared in the methods that have both. The methods disagree on it if two put it in opposite orders, each by more than any stated margin, and it's otherwise too close to tell if one is within that margin. Signs are counted likewise. A percentage is null where the mean size is within the margin. Agreement between methods doesn't show that they're right.", "quantities": [{"quantity": "adsorption energy, in eV", "methods_and_checks": ["Plane-wave PAW DFT, with one adsorbate in a periodic slab's cell. A learned potential proposed the poses, r²SCAN+rVV10 relaxed the best, and the other functionals took its lowest structure, which they relaxed again on metals and left as it was elsewhere, so another form may be lower in them. Each value is for the lowest structure found in which the adsorbate stays whole, counted from the clean slab and the free adsorbate, and is negative for binding. A member that reacted in every start, or in effect in its lowest structure, is missing. Reactions weren't searched for and no barrier was calculated, so a member with no remark on a lower product may be only metastable too. Members can also differ in their cell, as each one's coverage shows, and unlike surfaces in their slab's thickness and in how fully they're ended."], "members": [{"member": "H2O", "note": "0.8 per nm²; hydrogen-bonded, reaching below the outermost atoms; its class is unchecked against measurements", "r²SCAN+rVV10": -0.58, "rev-vdW-DF2": -0.5, "RPBE-D3": -0.42, "HSE06-D3": -0.5, "ωB97M-V": -0.61}, {"member": "MeOH", "note": "0.8 per nm²; hydrogen-bonded; its class is unchecked against measurements", "r²SCAN+rVV10": -0.39, "rev-vdW-DF2": -0.32, "RPBE-D3": -0.24, "HSE06-D3": -0.3, "ωB97M-V": -0.44}, {"member": "EtOH", "note": "0.8 per nm²; hydrogen-bonded; its class is unchecked against measurements", "r²SCAN+rVV10": -0.43, "rev-vdW-DF2": -0.36, "RPBE-D3": -0.29, "HSE06-D3": -0.35, "ωB97M-V": -0.48}, {"member": "iPrOH", "note": "0.8 per nm²; no bond to the surface; its class is unchecked against measurements", "r²SCAN+rVV10": -0.41, "rev-vdW-DF2": -0.36, "RPBE-D3": -0.29, "HSE06-D3": -0.35, "ωB97M-V": -0.48}], "agreement": {"margin": 0.05, "all methods": {"on_each_member's_sign": {"agree": 4, "disagree": 0}, "on_each_pair's_order": {"agree": 3, "disagree": 0, "too_close_to_tell": 3}}, "rev-vdW-DF2 against r²SCAN+rVV10": {"on_each_member's_sign": {"agree": 4, "disagree": 0}, "on_each_pair's_order": {"agree": 3, "disagree": 0, "too_close_to_tell": 3}, "mean_difference": 0.0675, "mean_absolute_difference_as_percent_of_the_mean_size": 14.9, "mean_absolute_difference_in_changes_between_members_as_percent_of_their_mean_size": 15.3}, "RPBE-D3 against r²SCAN+rVV10": {"on_each_member's_sign": {"agree": 4, "disagree": 0}, "on_each_pair's_order": {"agree": 3, "disagree": 0, "too_close_to_tell": 3}, "mean_difference": 0.143, "mean_absolute_difference_as_percent_of_the_mean_size": 31.5, "mean_absolute_difference_in_changes_between_members_as_percent_of_their_mean_size": 22.0}, "HSE06-D3 against r²SCAN+rVV10": {"on_each_member's_sign": {"agree": 4, "disagree": 0}, "on_each_pair's_order": {"agree": 3, "disagree": 0, "too_close_to_tell": 3}, "mean_difference": 0.0775, "mean_absolute_difference_as_percent_of_the_mean_size": 17.1, "mean_absolute_difference_in_changes_between_members_as_percent_of_their_mean_size": 15.3}, "ωB97M-V against r²SCAN+rVV10": {"on_each_member's_sign": {"agree": 4, "disagree": 0}, "on_each_pair's_order": {"agree": 3, "disagree": 0, "too_close_to_tell": 3}, "mean_difference": -0.05, "mean_absolute_difference_as_percent_of_the_mean_size": 11.0, "mean_absolute_difference_in_changes_between_members_as_percent_of_their_mean_size": 20.3}}}]}